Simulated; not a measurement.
{"material": "P-3m1 Sc₂C(01-11) on F-43m ScPdSb(110)", "family": "metals on semiconductors and insulators", "design": {"substrate": "ScPdSb", "film": "Sc2C", "fit": 1}, "method": "One abrupt interface between two stoichiometric slabs in vacuum, at 0 K, with the film strained to the substrate. Indices are on the axes of each space group's standard setting. Each crystal was relaxed beforehand in r²SCAN+rVV10 in VASP. The learned potential PET-MAD ranked its faces and endings, and with D3 chose the arrangement, and but for magnetic metals and some other magnets set the film's thinning and inner displacements and each slab's far face, which DFT holds as they are. r²SCAN+rVV10 in our DFT code (PAW, 480 eV, dipole correction) relaxed up to 6 Å on each side of the interface, and the same atoms of each slab alone, for up to three pairs of endings. The values are those of the pair with the highest work of separation less the cost of its two cuts, which is the potential's less what the bare slabs gain in DFT. Band edges are those of the unstrained bulk crystals in HSE06, plus any spin–orbit shift from r²SCAN in VASP, lined up by the atoms' potentials in each slab's middle, and followed to the interface along any field there.", "check_against_measurements": {"summary": "The barriers were compared with published measurements on 249 pairs, whatever face was measured and with a pair's two barriers related by its measured gap, and were 0.45 eV off for electrons and 0.53 for holes (root mean square), with the largest misses on wide gaps. Their differences between two substrates under one metal beat predicting none, though for electrons only narrowly without the gaps of over 5 eV, but those between two metals on one substrate didn't: they were 0.44 eV off against 0.38, though 70% of those measured at 0.2 eV or more had the right sign. The works were compared with those of 62 pairs, mostly from liquid drops on ceramics or glass and then raised by 28% (the median by which the solid metals' calculated surface energies exceed their liquids' measured surface tensions), and were 0.76 J/m² too high on average, most of all on nitrides, SiC and diamond, and their differences were worse than predicting none (1.04 against 0.54 J/m²). The dipole is unchecked. Where two metals' barriers were calculated to differ by 0.65 eV or more, the measured difference was typically a third of that, so a ranking of metals is the calculation's, and may not hold in real contacts. The 25 electron barriers that were calculated at 0.6 eV or less, with 1.5 eV or more for holes, were 0.5 eV too low on average. About a fifth of the library was added after this comparison: most of its magnets, ordered alloys and semimetals, every crystal of over 24 atoms, and those with Pr, Nd or a noble gas. Eleven electron barriers with those metals, seven of them Cr's, were then 0.77 eV off, or 0.43 without Cr on BN, which was 2.2 eV too low. Three more were stopped unfinished.", "properties": {"electron barrier": {"bar": "missed, with an error in a change of substrate of 0.63 eV, against a bar of 0.40 and 1.31 for predicting no change", "least_change_taken_as_resolved": "0.65 eV"}, "hole barrier": {"bar": "missed, with an error in a change of substrate of 0.80 eV, against a bar of 0.40 and 1.71 for predicting no change", "least_change_taken_as_resolved": "0.8 eV"}}, "failed": {"a barrier's change between two metals on one substrate": "an error of 0.44 eV, against a bar of 0.40 and 0.38 for predicting no change", "work of separation": "an error in a change of 1.04 J/m², against a bar of 0.45 and 0.54 for predicting no change"}}, "known_limit": "Against measurements of liquid metals on crystals with a gap, this method's works of separation did worse than predicting no change. They are those of ideal, clean faces, and can be many times the measured ones, above all on diamond, SiC and nitrides. Our DFT code often warns that a k-mesh, which is shifted off Γ, lacks the crystal's symmetry. For 107 bulk crystals with that warning, the HSE06 gaps were within 0.1 eV of VASP's. Its effect on the slabs is untested.", "warnings": ["Nothing tests how far the two crystals would react in time, or whether this interface could be grown. Other faces, endings or oxygen contents can give very different values."], "caution": "Some of these results are doubtful; see the notes after them.", "substrate": {"formula": "ScPdSb", "space_group": "F-43m", "lattice_lengths_A": [6.328, 6.328, 6.328], "face": "(110)", "cells_in_the_ending": 1, "outer_planes_before_relaxing": "ScPdSb, ScPdSb at 2.2 Å", "on_the_relaxed_bare_face": "each element's outermost atom lies at a depth of 0.0 Å for Sb, 0.3 Å for Sc and 0.3 Å for Pd", "hse06_gap_eV": 0.4, "r2scan_rvv10_gap_without_spin_orbit_coupling_eV": 0.33, "spin_orbit_coupling_included": true, "bare_ionisation_energy_eV": 3.99, "bare_electron_affinity_eV": 3.59}, "film": {"formula": "Sc2C", "space_group": "P-3m1", "lattice_lengths_A": [3.322, 3.322, 5.645], "face": "(01-11)", "cells_in_the_ending": 1, "outer_planes_before_relaxing": "ScC, Sc at 0.6 Å, ScC at 2.7 Å", "on_the_relaxed_bare_face": "each element's outermost atom lies at a depth of 0.0 Å for Sc and 0.2 Å for C", "note": "The lattice lengths are the unstrained crystal's, and the bare levels the strained film's.", "bare_work_function_eV": 3.19}, "fit": "4 cells of Sc₂C(01-11) on 3 of ScPdSb(110), with [10-1-1] along [1-1-2], in 84.9 Å² and 150 atoms; the film is strained by +5.0% and −3.9% in the plane and −0.2% along its normal", "values": {"electron_barrier_eV": 0.46, "hole_barrier_eV": -0.06, "work_of_separation_J_per_m2": 1.93, "shortest_distance_across_A": 2.2, "interface_dipole_eV": -0.85}, "standard_errors": {"electron_barrier_eV": 0.2, "hole_barrier_eV": 0.2, "interface_dipole_eV": 0.2}, "definitions": {"electron_barrier_eV": "The substrate's conduction edge less the Fermi level.", "hole_barrier_eV": "The Fermi level less the substrate's valence edge.", "work_of_separation_J_per_m2": "The energy to part the interface into two relaxed slabs, with the film still strained.", "shortest_distance_across_A": "The shortest distance between an atom of the substrate and one of the film.", "interface_dipole_eV": "How far joining raises the film's levels against the substrate's, from where a common vacuum level puts them.", "standard_errors": "Rough allowances for tied endings, a field in a slab, charge in r²SCAN's bands or a semimetal's gap on the k-mesh. They aren't statistical, and leave out the method's own error."}, "search": ["the learned potential PET-MAD, with D3's dispersion, relaxed 32 placings, and has a work of separation of 2.22 J/m² for this one", "ScPdSb ends, before relaxing and in one cell of its face, in ScPdSb, ScPdSb at 2.2 Å", "Sc₂C ends, before relaxing and in one cell of its face, in ScC, Sc at 0.6 Å, ScC at 2.7 Å"], "other_endings": [], "bonding": "shortest distance across 2.20 Å (C–Pd, the film's atom first); contacts within 1.17 times their covalent radii and 0.7 Å of both atoms' shortest: C–Pd 1.2 per nm² at 2.20 Å, C–Sb 1.2 per nm² at 2.29 Å, C–Sc 2.4 per nm² at 2.33–2.38 Å, Sc–Pd 7.1 per nm² at 2.60–3.52 Å, Sc–Sb 4.7 per nm² at 2.90–3.43 Å, Sc–Sc 4.7 per nm² at 3.00–3.42 Å", "structure": {"cell_A": [[4.475, 6.328, 0.0], [-8.949, 6.328, 0.0], [0.0, 0.0, 46.08]], "symbols": "Sc Pd Sb Sc Pd Sb Sc Pd Sb Sc Pd Sb Sc Pd Sb Sc Pd Sb Sc Pd Sb Sc Pd Sb Sc Pd Sb Sc Pd Sb Sc Pd Sb Sc Pd Sb Sc Pd Sb Sc Pd Sb Sc Pd Sb Sc Pd Sb Sc Pd Sb Sc Pd Sb Sc Pd Sb Sc Pd Sb Sc Pd Sb Sc Pd Sb Sc Pd Sb Sc Pd Sb Sc Pd Sb Sc Pd Sb Sc Pd Sb Sc Pd Sb Sc Pd Sb Sc Pd Sb Sc C Sc Sc C Sc Sc C Sc Sc C Sc Sc C Sc Sc C Sc Sc C Sc Sc C Sc Sc C Sc Sc C Sc Sc C Sc Sc C Sc Sc C Sc Sc C Sc Sc C Sc Sc C Sc Sc C Sc Sc C Sc Sc C Sc Sc C Sc", "substrate_atoms": 90, "positions_from_the_learned_potential_A": [[-2.23, 9.43, 6.89], [-4.47, 7.83, 6.87], [-2.23, 6.23, 6.6], [-4.47, 6.32, 8.96], [-2.24, 11.07, 9.02], [-4.47, 9.5, 8.99], [-2.24, 9.49, 11.23], [-4.47, 7.91, 11.23], [-2.24, 6.33, 11.23], [-4.47, 6.33, 13.46], [-2.24, 11.07, 13.46], [-4.47, 9.49, 13.46], [-2.24, 9.49, 15.7], [-4.47, 7.91, 15.7], [-2.24, 6.33, 15.7], [-4.47, 6.33, 17.94], [-6.71, 4.75, 17.94], [-4.47, 9.49, 17.94], [-2.24, 9.49, 20.18], [-4.47, 7.91, 20.18], [-2.24, 6.33, 20.18], [-4.47, 6.3, 22.33], [-2.25, 11.04, 22.36], [-4.49, 9.53, 22.37], [-2.24, 9.5, 24.7], [-4.51, 7.91, 24.48], [-2.24, 6.41, 24.53], [-4.78, 5.94, 26.48], [-2.31, 9.92, 27.39], [-4.8, 8.98, 26.92], [-6.71, 9.43, 6.89], [0.01, 1.5, 6.87], [-6.7, 6.23, 6.6], [-4.47, 12.65, 8.96], [2.24, 4.74, 9.02], [0.0, 3.17, 8.99], [2.24, 3.16, 11.23], [-0.0, 1.58, 11.23], [-6.71, 6.33, 11.23], [-8.95, 6.33, 13.46], [2.24, 4.75, 13.46], [0.0, 3.16, 13.46], [2.24, 3.16, 15.7], [0.0, 1.58, 15.7], [-6.71, 6.33, 15.7], [0.0, 0.0, 17.94], [2.24, 4.75, 17.94], [0.0, 3.16, 17.94], [-6.71, 9.49, 20.18], [0.0, 1.58, 20.18], [-6.71, 6.33, 20.18], [4.44, 6.34, 22.45], [2.22, 4.76, 22.45], [0.01, 3.14, 22.45], [2.22, 3.21, 24.69], [0.0, 1.59, 24.81], [-6.75, 6.36, 24.48], [-3.91, 12.11, 26.85], [2.36, 4.8, 27.22], [-0.03, 3.3, 27.02], [-2.23, 3.11, 6.89], [0.01, 7.83, 6.87], [2.25, 6.23, 6.6], [0.0, 6.32, 8.96], [-2.24, 4.74, 9.02], [-4.47, 3.17, 8.99], [-2.24, 3.16, 11.23], [0.0, 7.91, 11.23], [2.24, 6.33, 11.23], [0.0, 6.33, 13.46], [-2.24, 4.75, 13.46], [-4.47, 3.16, 13.46], [-2.24, 3.16, 15.7], [0.0, 7.91, 15.7], [2.24, 6.33, 15.7], [-0.0, 6.33, 17.94], [-2.24, 4.75, 17.94], [-4.47, 3.16, 17.94], [-2.24, 3.16, 20.18], [0.0, 7.91, 20.18], [2.24, 6.33, 20.18], [0.03, 6.32, 22.41], [-2.22, 4.73, 22.38], [-4.47, 3.16, 22.4], [-2.21, 3.11, 24.57], [0.05, 7.88, 24.6], [2.28, 6.25, 24.81], [-0.13, 6.41, 26.98], [-2.3, 4.83, 26.6], [-4.24, 3.02, 26.9], [-0.8, 7.1, 39.48], [-0.44, 1.91, 39.22], [3.13, 6.15, 39.05], [-0.38, 1.92, 36.99], [3.19, 6.15, 36.81], [1.18, 7.22, 36.57], [3.35, 6.16, 34.58], [1.34, 7.27, 34.28], [0.44, 5.21, 34.0], [1.5, 7.29, 32.01], [0.57, 5.17, 31.79], [-8.13, 6.33, 31.48], [0.81, 5.12, 29.58], [-0.26, 3.02, 29.29], [-1.14, 0.95, 28.96], [-1.92, 10.27, 39.48], [-1.56, 5.07, 39.22], [-2.47, 2.99, 39.05], [-1.5, 5.08, 36.99], [-2.41, 2.98, 36.81], [-4.41, 4.06, 36.57], [-2.24, 2.99, 34.58], [-4.26, 4.1, 34.28], [-0.68, 8.37, 34.0], [-4.09, 4.16, 32.02], [-0.48, 8.36, 31.81], [-0.28, 3.05, 31.51], [-0.4, 8.44, 29.58], [-1.11, 6.33, 29.15], [-2.16, 4.25, 29.13], [-7.52, 7.1, 39.48], [-2.68, 8.23, 39.22], [-3.58, 6.15, 39.05], [-2.62, 8.25, 36.99], [-3.53, 6.15, 36.81], [-5.53, 7.22, 36.57], [-3.36, 6.16, 34.58], [-5.38, 7.27, 34.28], [-6.28, 5.21, 34.0], [-5.21, 7.32, 31.97], [-6.13, 5.26, 31.78], [-1.39, 6.28, 31.49], [-6.05, 5.2, 29.53], [-2.48, 9.41, 29.55], [-3.14, 7.38, 28.94], [0.31, 3.94, 39.48], [-3.8, 11.4, 39.22], [-4.7, 9.32, 39.05], [-3.74, 11.41, 36.99], [-4.64, 9.31, 36.81], [2.3, 4.06, 36.57], [-4.48, 9.32, 34.58], [2.45, 4.1, 34.28], [-7.39, 8.37, 34.0], [2.61, 4.15, 32.05], [-7.19, 8.39, 31.64], [-2.52, 9.45, 31.67], [-7.15, 8.33, 29.28], [-8.08, 6.28, 29.1], [-4.48, 10.5, 29.37]], "relaxed_positions_A": [[-2.23, 9.43, 6.89], [-4.47, 7.83, 6.87], [-2.23, 6.23, 6.6], [-4.47, 6.32, 8.96], [-2.24, 11.07, 9.02], [-4.47, 9.5, 8.99], [-2.24, 9.49, 11.23], [-4.47, 7.91, 11.23], [-2.24, 6.33, 11.23], [-4.47, 6.33, 13.46], [-2.24, 11.07, 13.46], [-4.47, 9.49, 13.46], [-2.24, 9.49, 15.7], [-4.47, 7.91, 15.7], [-2.24, 6.33, 15.7], [-4.47, 6.33, 17.94], [-6.71, 4.75, 17.94], [-4.47, 9.49, 17.94], [-2.24, 9.49, 20.18], [-4.47, 7.91, 20.18], [-2.24, 6.33, 20.18], [-4.46, 6.3, 22.33], [-2.24, 11.03, 22.36], [-4.49, 9.53, 22.38], [-2.24, 9.49, 24.73], [-4.48, 7.9, 24.48], [-2.24, 6.39, 24.52], [-4.77, 5.86, 26.44], [-2.28, 9.92, 27.42], [-4.79, 8.93, 26.94], [-6.71, 9.43, 6.89], [0.01, 1.5, 6.87], [-6.7, 6.23, 6.6], [-4.47, 12.65, 8.96], [2.24, 4.74, 9.02], [0.0, 3.17, 8.99], [2.24, 3.16, 11.23], [0.0, 1.58, 11.23], [-6.71, 6.33, 11.23], [-8.95, 6.33, 13.46], [2.24, 4.75, 13.46], [0.0, 3.16, 13.46], [2.24, 3.16, 15.7], [0.0, 1.58, 15.7], [-6.71, 6.33, 15.7], [0.0, 0.0, 17.94], [2.24, 4.75, 17.94], [0.0, 3.16, 17.94], [-6.71, 9.49, 20.18], [0.0, 1.58, 20.18], [-6.71, 6.33, 20.18], [4.44, 6.35, 22.46], [2.23, 4.76, 22.45], [0.02, 3.14, 22.46], [2.25, 3.2, 24.71], [0.0, 1.61, 24.81], [-6.75, 6.39, 24.45], [-3.83, 12.15, 26.89], [2.41, 4.8, 27.26], [0.02, 3.34, 27.03], [-2.23, 3.11, 6.89], [0.01, 7.83, 6.87], [2.25, 6.23, 6.6], [0.0, 6.32, 8.96], [-2.24, 4.74, 9.02], [-4.47, 3.17, 8.99], [-2.24, 3.16, 11.23], [0.0, 7.91, 11.23], [2.24, 6.33, 11.23], [0.0, 6.33, 13.46], [-2.24, 4.75, 13.46], [-4.47, 3.16, 13.46], [-2.24, 3.16, 15.7], [0.0, 7.91, 15.7], [2.24, 6.33, 15.7], [0.0, 6.33, 17.94], [-2.24, 4.75, 17.94], [-4.47, 3.16, 17.94], [-2.24, 3.16, 20.18], [0.0, 7.91, 20.18], [2.24, 6.33, 20.18], [0.03, 6.32, 22.41], [-2.21, 4.71, 22.37], [-4.48, 3.15, 22.41], [-2.22, 3.11, 24.57], [0.05, 7.87, 24.59], [2.29, 6.25, 24.85], [-0.19, 6.4, 27.02], [-2.3, 4.79, 26.58], [-4.22, 2.96, 26.92], [-0.9, 7.09, 39.57], [-0.53, 1.89, 39.31], [3.03, 6.14, 39.14], [-0.48, 1.91, 37.08], [3.09, 6.14, 36.9], [1.09, 7.21, 36.65], [3.26, 6.14, 34.66], [1.24, 7.25, 34.37], [0.34, 5.2, 34.08], [1.44, 7.31, 32.12], [0.54, 5.17, 31.84], [-8.16, 6.33, 31.52], [0.82, 5.16, 29.62], [-0.25, 3.05, 29.29], [-1.13, 0.98, 28.95], [-2.01, 10.26, 39.57], [-1.65, 5.06, 39.31], [-2.56, 2.98, 39.14], [-1.59, 5.07, 37.08], [-2.5, 2.97, 36.9], [-4.51, 4.05, 36.65], [-2.34, 2.98, 34.66], [-4.35, 4.09, 34.37], [-0.77, 8.36, 34.08], [-4.15, 4.17, 32.12], [-0.53, 8.36, 31.89], [-0.32, 3.07, 31.53], [-0.39, 8.48, 29.64], [-1.08, 6.35, 29.23], [-2.14, 4.29, 29.13], [-7.61, 7.09, 39.57], [-2.77, 8.22, 39.31], [-3.68, 6.14, 39.14], [-2.71, 8.24, 37.08], [-3.62, 6.14, 36.9], [-5.62, 7.21, 36.65], [-3.45, 6.14, 34.66], [-5.47, 7.25, 34.37], [-6.37, 5.2, 34.08], [-5.28, 7.32, 32.08], [-6.18, 5.25, 31.84], [-1.41, 6.3, 31.54], [-6.02, 5.22, 29.55], [-2.43, 9.46, 29.56], [-3.1, 7.41, 28.93], [0.22, 3.93, 39.57], [-3.89, 11.38, 39.31], [-4.8, 9.3, 39.14], [-3.83, 11.4, 37.08], [-4.74, 9.3, 36.9], [2.21, 4.05, 36.65], [-4.57, 9.31, 34.66], [2.36, 4.09, 34.37], [-7.49, 8.36, 34.08], [2.55, 4.13, 32.13], [-7.27, 8.38, 31.74], [-2.56, 9.45, 31.68], [-7.14, 8.37, 29.37], [-8.09, 6.32, 29.16], [-4.45, 10.53, 29.33]], "largest_force_eV_per_A": 0.049}, "notes_on_the_results": {"warnings": ["The Fermi level has reached r²SCAN's own valence band, whose carriers hold it back, so the barriers are less sure. The edges are read just behind the relaxed atoms.", "A negative barrier's size isn't reliable, since the edges were corrected after the charge had settled, and the k-mesh misses the band's extremum. It means that there is little or no barrier, and that the other is about the gap.", "The joined cell has rearranged, moving an atom of Pd in ScPdSb by 1.3 Å, and another search could end elsewhere."]}, "run_times": ["structure search with the learned potential PET-MAD and D3 (150 atoms): 232 s on 16 vCPUs (AMD EPYC).", "r²SCAN+rVV10 potentials and edges of a bulk crystal in our DFT code (3 atoms): 10 s on 16 vCPUs (Intel Xeon).", "HSE06 band edges of a bulk crystal in our DFT code (3 atoms): 9 s on 16 vCPUs (AMD EPYC).", "r²SCAN+rVV10 relaxation of a slab in our DFT code, 3 runs (60 to 150 atoms): 46 to 556 s each on 16 vCPUs (AMD EPYC).", "r²SCAN+rVV10 single point of a slab in our DFT code, 3 runs (60 to 150 atoms): 21 to 547 s each on 16 vCPUs (AMD EPYC)."]}